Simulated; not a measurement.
{"material": "Fm-3m LaSe(100) on F-43m YPtSb(100)", "family": "metals on semiconductors and insulators", "design": {"substrate": "YPtSb", "film": "LaSe", "fit": 1}, "method": "One abrupt interface between two stoichiometric slabs in vacuum, at 0 K, with the film strained to the substrate. Indices are on the axes of each space group's standard setting. Each crystal was relaxed beforehand in r²SCAN+rVV10 in VASP. The learned potential PET-MAD ranked its faces and endings, and with D3 chose the arrangement, and but for magnetic metals and some other magnets set the film's thinning and inner displacements and each slab's far face, which DFT holds as they are. r²SCAN+rVV10 in our DFT code (PAW, 480 eV, dipole correction) relaxed up to 6 Å on each side of the interface, and the same atoms of each slab alone, for up to three pairs of endings. The values are those of the pair with the highest work of separation less the cost of its two cuts, which is the potential's less what the bare slabs gain in DFT. Band edges are those of the unstrained bulk crystals in HSE06, plus any spin–orbit shift from r²SCAN in VASP, lined up by the atoms' potentials in each slab's middle, and followed to the interface along any field there.", "check_against_measurements": {"summary": "The barriers were compared with published measurements on 249 pairs, whatever face was measured and with a pair's two barriers related by its measured gap, and were 0.45 eV off for electrons and 0.53 for holes (root mean square), with the largest misses on wide gaps. Their differences between two substrates under one metal beat predicting none, though for electrons only narrowly without the gaps of over 5 eV, but those between two metals on one substrate didn't: they were 0.44 eV off against 0.38, though 70% of those measured at 0.2 eV or more had the right sign. The works were compared with those of 62 pairs, mostly from liquid drops on ceramics or glass and then raised by 28% (the median by which the solid metals' calculated surface energies exceed their liquids' measured surface tensions), and were 0.76 J/m² too high on average, most of all on nitrides, SiC and diamond, and their differences were worse than predicting none (1.04 against 0.54 J/m²). The dipole is unchecked. Where two metals' barriers were calculated to differ by 0.65 eV or more, the measured difference was typically a third of that, so a ranking of metals is the calculation's, and may not hold in real contacts. The 25 electron barriers that were calculated at 0.6 eV or less, with 1.5 eV or more for holes, were 0.5 eV too low on average. About a fifth of the library was added after this comparison: most of its magnets, ordered alloys and semimetals, every crystal of over 24 atoms, and those with Pr, Nd or a noble gas. Eleven electron barriers with those metals, seven of them Cr's, were then 0.77 eV off, or 0.43 without Cr on BN, which was 2.2 eV too low. Three more were stopped unfinished.", "properties": {"electron barrier": {"bar": "missed, with an error in a change of substrate of 0.63 eV, against a bar of 0.40 and 1.31 for predicting no change", "least_change_taken_as_resolved": "0.65 eV"}, "hole barrier": {"bar": "missed, with an error in a change of substrate of 0.80 eV, against a bar of 0.40 and 1.71 for predicting no change", "least_change_taken_as_resolved": "0.8 eV"}}, "failed": {"a barrier's change between two metals on one substrate": "an error of 0.44 eV, against a bar of 0.40 and 0.38 for predicting no change", "work of separation": "an error in a change of 1.04 J/m², against a bar of 0.45 and 0.54 for predicting no change"}}, "known_limit": "Against measurements of liquid metals on crystals with a gap, this method's works of separation did worse than predicting no change. They are those of ideal, clean faces, and can be many times the measured ones, above all on diamond, SiC and nitrides. Our DFT code often warns that a k-mesh, which is shifted off Γ, lacks the crystal's symmetry. For 107 bulk crystals with that warning, the HSE06 gaps were within 0.1 eV of VASP's. Its effect on the slabs is untested.", "warnings": ["Nothing tests how far the two crystals would react in time, or whether this interface could be grown. Other faces, endings or oxygen contents can give very different values."], "caution": "Some of these results are doubtful; see the notes after them.", "substrate": {"formula": "YPtSb", "space_group": "F-43m", "lattice_lengths_A": [6.566, 6.566, 6.566], "face": "(100)", "cells_in_the_ending": 2, "outer_planes_before_relaxing": "Pt, Y₂Sb₂ at 1.6 Å", "on_the_relaxed_bare_face": "each element's outermost atom lies at a depth of 0.0 Å for Pt, 1.0 Å for Sb and 1.1 Å for Y", "hse06_gap_eV": 0.64, "r2scan_rvv10_gap_without_spin_orbit_coupling_eV": 0.53, "spin_orbit_coupling_included": true, "bare_ionisation_energy_eV": 3.83, "bare_electron_affinity_eV": 3.19}, "film": {"formula": "LaSe", "space_group": "Fm-3m", "lattice_lengths_A": [6.083, 6.083, 6.083], "face": "(100)", "cells_in_the_ending": 1, "outer_planes_before_relaxing": "LaSe, LaSe at 3.0 Å", "on_the_relaxed_bare_face": "each element's outermost atom lies at a depth of 0.0 Å for Se and 0.4 Å for La", "note": "The lattice lengths are the unstrained crystal's, and the bare levels the strained film's.", "bare_work_function_eV": 2.47}, "fit": "5 cells of LaSe(100) on 4 of YPtSb(100), with [031] along [01-1], in 86.2 Å² and 124 atoms; the film is strained by −3.5% and −3.5% in the plane and +0.8% along its normal", "values": {"electron_barrier_eV": 0.49, "hole_barrier_eV": 0.15, "work_of_separation_J_per_m2": 1.06, "shortest_distance_across_A": 2.63, "interface_dipole_eV": -1.2}, "standard_errors": {}, "definitions": {"electron_barrier_eV": "The substrate's conduction edge less the Fermi level.", "hole_barrier_eV": "The Fermi level less the substrate's valence edge.", "work_of_separation_J_per_m2": "The energy to part the interface into two relaxed slabs, with the film still strained.", "shortest_distance_across_A": "The shortest distance between an atom of the substrate and one of the film.", "interface_dipole_eV": "How far joining raises the film's levels against the substrate's, from where a common vacuum level puts them."}, "search": ["the learned potential PET-MAD, with D3's dispersion, relaxed 32 placings, and has a work of separation of 1.22 J/m² for this one", "YPtSb(100) is made neutral by a partly filled outer plane, and ends, before relaxing and in 2 cells of its face, in Pt, Y₂Sb₂ at 1.6 Å", "LaSe ends, before relaxing and in one cell of its face, in LaSe, LaSe at 3.0 Å"], "other_endings": [], "bonding": "shortest distance across 2.63 Å (Se–Pt, the film's atom first); contacts within 1.17 times their covalent radii and 0.7 Å of both atoms' shortest: Se–Pt 2.3 per nm² at 2.63–2.93 Å, La–Pt 2.3 per nm² at 2.83–3.01 Å, La–Sb 4.6 per nm² at 3.36–3.98 Å, La–Y 3.5 per nm² at 3.96–3.98 Å", "structure": {"cell_A": [[0.0, 9.285, 0.0], [-9.285, 0.0, 0.0], [0.0, 0.0, 48.0]], "symbols": "Pt Y Sb Y Sb Pt Pt Y Sb Y Sb Pt Pt Y Sb Y Sb Pt Pt Y Sb Y Sb Pt Pt Y Sb Y Sb Pt Pt Y Sb Y Sb Pt Pt Y Sb Y Sb Pt Pt Y Sb Y Sb Pt Pt Y Sb Y Sb Pt Pt Y Sb Y Sb Pt Pt Y Sb Y Sb Pt Pt Y Sb Y Sb Pt Pt Y Sb Y Sb Pt Pt Y Sb Y Sb Pt La Se La Se La Se La Se La Se La Se La Se La Se La Se La Se La Se La Se La Se La Se La Se La Se La Se La Se La Se La Se", "substrate_atoms": 84, "positions_from_the_learned_potential_A": [[-9.28, 2.33, 7.02], [-9.28, 9.17, 8.16], [-2.39, 2.33, 8.11], [-9.28, 4.76, 8.17], [-6.89, 2.32, 8.11], [-6.96, 4.65, 9.79], [-2.32, 4.65, 9.79], [-2.32, 6.97, 11.43], [-9.28, 4.65, 11.43], [-2.32, 2.32, 11.43], [-9.28, 0.0, 11.43], [-9.28, 2.32, 13.06], [-9.28, 6.96, 13.06], [-0.0, 0.0, 14.7], [-2.32, 2.32, 14.7], [0.0, 4.64, 14.7], [-6.96, 2.32, 14.7], [-6.96, 4.64, 16.34], [-2.32, 4.64, 16.34], [-6.96, 2.32, 17.98], [0.0, 4.64, 17.98], [-2.32, 2.32, 17.98], [0.0, 0.0, 17.98], [-0.0, 2.32, 19.62], [0.0, 6.96, 19.62], [-0.0, 0.0, 21.26], [-2.32, 2.32, 21.26], [0.0, 4.64, 21.26], [-2.32, 6.96, 21.26], [-6.96, 4.64, 22.9], [-2.32, 4.64, 22.9], [-6.98, 2.32, 24.54], [-9.28, 4.64, 24.55], [-6.98, 6.96, 24.52], [-9.28, 9.28, 24.55], [-0.0, 2.31, 26.22], [-0.0, 6.95, 26.21], [-0.05, 0.0, 27.82], [-2.38, 2.31, 27.9], [-9.2, 4.62, 27.81], [-6.89, 2.29, 27.89], [-2.36, 4.71, 29.18], [-4.64, 6.97, 7.02], [-4.64, 4.53, 8.16], [-7.03, 6.97, 8.11], [-4.64, 0.12, 8.17], [-2.25, 6.97, 8.11], [-2.32, 0.0, 9.79], [-6.97, 0.0, 9.79], [-6.96, 2.32, 11.43], [-4.64, 0.0, 11.43], [-6.96, 6.97, 11.43], [-4.64, 4.64, 11.43], [-4.64, 6.96, 13.06], [-4.64, 2.32, 13.06], [-4.64, 4.64, 14.7], [-6.96, 6.96, 14.7], [-4.64, 0.0, 14.7], [-2.32, 6.96, 14.7], [-2.32, 0.0, 16.34], [-6.96, 0.0, 16.34], [-2.32, 6.96, 17.98], [-4.64, 0.0, 17.98], [-6.96, 6.96, 17.98], [-4.64, 4.64, 17.98], [-4.64, 6.96, 19.62], [-4.64, 2.32, 19.62], [-4.64, 4.64, 21.26], [-6.96, 6.96, 21.26], [-4.64, 0.0, 21.26], [-6.96, 2.32, 21.26], [-2.32, 0.0, 22.9], [-6.96, 0.0, 22.9], [-2.3, 6.96, 24.53], [-4.64, 0.01, 24.49], [-2.3, 2.33, 24.54], [-4.64, 4.64, 24.5], [-4.65, 6.96, 26.11], [-4.65, 2.33, 26.12], [-4.76, 4.67, 27.7], [-6.96, 6.93, 27.83], [-4.58, 9.28, 27.67], [-2.35, 7.04, 27.83], [-6.93, 9.21, 29.36], [-2.12, 1.45, 40.63], [-4.91, 2.38, 40.98], [-4.91, 2.37, 37.76], [-2.13, 1.44, 37.71], [-2.14, 1.42, 34.72], [-4.91, 2.38, 34.55], [-4.93, 2.33, 30.82], [-2.16, 1.32, 31.66], [-7.7, 3.3, 40.63], [-1.2, 4.23, 40.98], [-1.2, 4.23, 37.76], [-7.7, 3.3, 37.71], [-7.68, 3.33, 34.71], [-1.21, 4.22, 34.69], [-1.23, 4.15, 31.68], [-7.64, 3.44, 31.61], [-0.27, 7.02, 40.63], [-3.05, 7.95, 40.98], [-3.05, 7.94, 37.76], [-0.27, 7.02, 37.71], [-0.26, 7.02, 34.75], [-3.05, 7.92, 34.56], [-2.95, 7.77, 31.02], [-0.25, 7.03, 31.74], [-5.84, 8.88, 40.63], [-8.62, 0.52, 40.98], [-8.62, 0.51, 37.76], [-5.84, 8.87, 37.71], [-5.82, 8.88, 34.74], [-8.61, 0.53, 34.69], [-8.57, 0.6, 31.69], [-5.64, 8.91, 31.73], [-3.98, 5.16, 40.63], [-6.77, 6.09, 40.98], [-6.77, 6.09, 37.76], [-3.98, 5.16, 37.71], [-4.0, 5.15, 34.68], [-6.76, 6.12, 34.55], [-6.81, 6.3, 31.07], [-4.13, 5.1, 31.57]], "relaxed_positions_A": [[-9.28, 2.33, 7.02], [-9.28, 9.17, 8.16], [-2.39, 2.33, 8.11], [-9.28, 4.76, 8.17], [-6.89, 2.32, 8.11], [-6.96, 4.65, 9.79], [-2.32, 4.65, 9.79], [-2.32, 6.97, 11.43], [-9.28, 4.65, 11.43], [-2.32, 2.32, 11.43], [-9.28, 0.0, 11.43], [-9.28, 2.32, 13.06], [-9.28, 6.96, 13.06], [0.0, 0.0, 14.7], [-2.32, 2.32, 14.7], [0.0, 4.64, 14.7], [-6.96, 2.32, 14.7], [-6.96, 4.64, 16.34], [-2.32, 4.64, 16.34], [-6.96, 2.32, 17.98], [0.0, 4.64, 17.98], [-2.32, 2.32, 17.98], [0.0, 0.0, 17.98], [0.0, 2.32, 19.62], [0.0, 6.96, 19.62], [0.0, 0.0, 21.26], [-2.32, 2.32, 21.26], [0.0, 4.64, 21.26], [-2.32, 6.96, 21.26], [-6.96, 4.64, 22.9], [-2.32, 4.64, 22.9], [-6.97, 2.32, 24.56], [-9.27, 4.64, 24.56], [-6.97, 6.96, 24.54], [-9.29, 9.28, 24.57], [0.02, 2.31, 26.2], [0.02, 6.97, 26.19], [-0.05, 0.01, 27.87], [-2.36, 2.34, 27.91], [-9.15, 4.63, 27.85], [-6.86, 2.27, 27.92], [-2.29, 4.73, 29.16], [-4.64, 6.97, 7.02], [-4.64, 4.53, 8.16], [-7.03, 6.97, 8.11], [-4.64, 0.12, 8.17], [-2.25, 6.97, 8.11], [-2.32, 0.0, 9.79], [-6.97, 0.0, 9.79], [-6.96, 2.32, 11.43], [-4.64, 0.0, 11.43], [-6.96, 6.97, 11.43], [-4.64, 4.64, 11.43], [-4.64, 6.96, 13.06], [-4.64, 2.32, 13.06], [-4.64, 4.64, 14.7], [-6.96, 6.96, 14.7], [-4.64, 0.0, 14.7], [-2.32, 6.96, 14.7], [-2.32, 0.0, 16.34], [-6.96, 0.0, 16.34], [-2.32, 6.96, 17.98], [-4.64, 0.0, 17.98], [-6.96, 6.96, 17.98], [-4.64, 4.64, 17.98], [-4.64, 6.96, 19.62], [-4.64, 2.32, 19.62], [-4.64, 4.64, 21.26], [-6.96, 6.96, 21.26], [-4.64, 0.0, 21.26], [-6.96, 2.32, 21.26], [-2.32, 0.0, 22.9], [-6.96, 0.0, 22.9], [-2.3, 6.96, 24.54], [-4.64, 0.01, 24.5], [-2.3, 2.33, 24.56], [-4.64, 4.64, 24.51], [-4.64, 6.95, 26.09], [-4.64, 2.36, 26.13], [-4.77, 4.68, 27.77], [-6.93, 6.98, 27.84], [-4.48, 9.29, 27.68], [-2.33, 7.01, 27.81], [-6.9, 9.22, 29.34], [-2.14, 1.45, 40.65], [-4.93, 2.38, 41.0], [-4.93, 2.37, 37.78], [-2.14, 1.45, 37.73], [-2.16, 1.42, 34.72], [-4.94, 2.37, 34.54], [-4.97, 2.28, 30.91], [-2.23, 1.34, 31.69], [-7.71, 3.31, 40.65], [-1.21, 4.23, 41.0], [-1.21, 4.23, 37.78], [-7.71, 3.3, 37.73], [-7.72, 3.32, 34.72], [-1.24, 4.22, 34.74], [-1.24, 4.15, 31.72], [-7.67, 3.37, 31.64], [-0.28, 7.02, 40.65], [-3.07, 7.95, 41.0], [-3.07, 7.94, 37.78], [-0.28, 7.02, 37.73], [-0.29, 7.01, 34.76], [-3.08, 7.92, 34.55], [-3.01, 7.79, 31.06], [-0.31, 7.03, 31.8], [-5.85, 8.88, 40.65], [-8.64, 0.52, 41.0], [-8.64, 0.52, 37.78], [-5.86, 8.87, 37.73], [-5.85, 8.88, 34.71], [-8.63, 0.52, 34.72], [-8.65, 0.55, 31.71], [-5.77, 8.85, 31.69], [-4.0, 5.16, 40.65], [-6.78, 6.09, 41.0], [-6.78, 6.09, 37.78], [-4.0, 5.16, 37.73], [-4.02, 5.14, 34.64], [-6.79, 6.1, 34.54], [-6.89, 6.22, 31.1], [-4.14, 5.08, 31.41]], "largest_force_eV_per_A": 0.042}, "notes_on_the_results": {"warnings": ["YPtSb's bare levels, and so the dipole, are those of its partly filled plane, and may be far from a real surface's. So may the line-up, where the crystals hardly bond."]}, "run_times": ["structure search with the learned potential PET-MAD and D3 (124 atoms): 135 s on 16 vCPUs (AMD EPYC).", "r²SCAN+rVV10 potentials and edges of a bulk crystal in our DFT code (3 atoms): 6 s on 16 vCPUs (AMD EPYC).", "HSE06 band edges of a bulk crystal in our DFT code (3 atoms): 9 s on 16 vCPUs (AMD EPYC).", "r²SCAN+rVV10 relaxation of a slab in our DFT code, 3 runs (40 to 124 atoms): 87 to 261 s each on 16 vCPUs (Intel Xeon).", "r²SCAN+rVV10 single point of a slab in our DFT code, 3 runs (40 to 124 atoms): 52 to 417 s each on 16 vCPUs (Intel Xeon)."]}